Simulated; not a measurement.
{"formula": "RaP2", "space_group": "P2_1/c", "property": "electric field gradients and quadrupole couplings", "method": {"name": "r²SCAN+rVV10", "program": "dft", "known_error": "In our tests on 74 crystals, 83 quadrupole couplings of various elements lay typically 10% from the measured ones, and within 25% four times in five, though small ones can be far off."}, "notes": ["The gradients are for atoms at rest. Vzz is the tensor's principal value of largest size. A site's number counts its element's sites in the structure's order.", "We haven't compared a gradient at Ra1 and Ra2 with measurement, so the known error doesn't cover it.", "The values leave out spin–orbit coupling.", "The remaining notes are on the crystal's structure and ground state.", "Nearly all the compounds of Ra from which the hull is built are copies of like elements' compounds, so a missing competing phase is likelier than usual."], "caution": "Some of these results are doubtful; see the notes after them.", "values": {"sites": {"Ra1": {"Vzz_1e21_V_per_m2": -7.81, "asymmetry": 0.59}, "Ra2": {"Vzz_1e21_V_per_m2": 11.1, "asymmetry": 0.25}, "P1": {"Vzz_1e21_V_per_m2": -9.96, "asymmetry": 0.77, "Vzz_axis": "at 89° to its shortest bond (to P)"}, "P2": {"Vzz_1e21_V_per_m2": -10.1, "asymmetry": 0.82, "Vzz_axis": "at 83° to its shortest bond (to P)"}, "P3": {"Vzz_1e21_V_per_m2": -10.3, "asymmetry": 0.78, "Vzz_axis": "at 88° to its shortest bond (to P)"}}}, "structure": {"cell": {"a": 6.527, "b": 12.347, "c": 7.859, "beta": 126.56}, "sites": [["Ra", "2a", 0, 0, 0], ["Ra", "4e", 0.2735, 0.1561, 0.6601], ["P", "4e", 0.1798, 0.7102, 0.3485], ["P", "4e", 0.3212, 0.6253, 0.9781], ["P", "4e", 0.4317, 0.6128, 0.3087]], "relaxed_in": "r²SCAN+rVV10", "starting_structure": "a guess, made by putting other elements into another crystal's structure, with its cell estimated from like compounds, by learned potentials and a fit to DFT's volumes"}, "ground_state": {"method": "r²SCAN+rVV10", "program": "dft", "energy_above_hull_meV_per_atom": 0, "magnetic_order": "none"}, "notes_on_the_results": {"notes": ["By Löwdin's projections, P1's p orbital along the axis of Vzz holds 1.49 electrons, and the two across it 1.06 each on average; P2's p orbital along the axis of Vzz holds 1.49 electrons, and the two across it 1.06 each on average; P3's p orbital along the axis of Vzz holds 1.50 electrons, and the two across it 1.06 each on average. These counts move charge from anions to cations, so they compare only between sites with like neighbours, and to about 0.03 electron. In our tests such counts followed large changes of a gradient, but not always those of about 10%.", "Where the asymmetry is near 1, Vzz's sign and axis say little.", "The remaining notes are on the crystal's structure and ground state.", "The crystal's relaxation began in space group Pc with 18 atoms in the primitive cell, and ended within 0.03 Å of the higher symmetry of space group P2_1/c.", "At its size, the gap in r²SCAN+rVV10 is typically 20 to 40% too narrow, by our tests, and can be under half the real one."]}, "run_times": {"this_property": ["r²SCAN+rVV10 single point with electric field gradients (18 atoms, 80 k-points): 34 s on 16 vCPUs (Intel Xeon).", "r²SCAN+rVV10 single point (18 atoms, 80 k-points): 63 s on 16 vCPUs (Intel Xeon).", "Together these used 26 vCPU-minutes."]}}